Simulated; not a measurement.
{"formula": "FrOsCl6", "space_group": "C2/c", "property": "magnetic ordering temperature, exchange couplings and magnons", "method": {"name": "r²SCAN+rVV10 fit to collinear orders' energies, with a classical Monte Carlo", "program": "The DFT code and UppASD 6.0.2", "known_error": "On insulators in our tests, it came within a quarter of the measured ordering temperature for 8 of 17, and was mostly too high."}, "notes": ["These values belong to the calculated collinear order, which may well not be the real one, and another order would have others.", "The couplings are from the energies of collinear orders, with the relaxed crystal held. 12 runs were made, in cells of up to 32 atoms. The k-meshes have 12 to 24 points.", "The Curie–Weiss temperature is much rougher than an ordering temperature, and can have the wrong sign where couplings compete.", "A coupling's neighbours are the number of such pairs that an atom of its first site has, on average.", "With the same couplings, quantum spins S would have mean-field and Curie–Weiss temperatures (S + 1)/S times as large as these classical ones.", "The values leave out spin–orbit coupling.", "The remaining notes are on the crystal's structure and ground state.", "Nearly all the compounds of Fr from which the hull is built are copies of like elements' compounds, so a missing competing phase is likelier than usual.", "Without a U, the gap in r²SCAN+rVV10 of a compound with moments on an open d shell can be several times too narrow.", "With spin–orbit coupling a gap in r²SCAN+rVV10 is usually too narrow, so it needn't be nearer the real one than the gap without.", "The magnetic orders were compared without spin–orbit coupling, which is strong on Os, and can change which is lowest.", "r²SCAN+rVV10 can choose the wrong magnetic order, or give one to a crystal that really has none."], "caution": "Some of these results are doubtful; see the notes after them.", "structure": {"cell": {"a": 12.076, "b": 6.277, "c": 12.177, "beta": 102.34}, "sites": [["Fr", "4e", 0, 0.1202, 0.25], ["Os", "4c", 0.25, 0.25, 0], ["Cl", "8f", 0.079, 0.378, 0.8987], ["Cl", "8f", 0.1597, 0.0531, 0.5424], ["Cl", "8f", 0.2166, 0.416, 0.1592]], "relaxed_in": "r²SCAN+rVV10", "starting_structure": "a guess, made by putting other elements into another crystal's structure, with its cell estimated from like compounds, by learned potentials and a fit to DFT's volumes"}, "values": {"neel_temperature_K": null, "mean_field_temperature_K": null, "curie_weiss_temperature_K": -76, "model_keeps_the_order": null, "magnon_bandwidth_meV": null, "mean_spins_with_what_they_induce_μB": {"Os": 3.0}, "chief_couplings": [{"pair": "Os–Os", "distance_Å": 6.28, "neighbours": 2, "spins": "opposed", "J_meV": -3.82}, {"pair": "Os–Os", "distance_Å": 6.81, "neighbours": 2, "spins": "half opposed", "J_meV": -2.21}, {"pair": "Os–Os", "distance_Å": 6.81, "neighbours": 2, "spins": "half opposed", "J_meV": -2.02}, {"pair": "Os–Os", "distance_Å": 6.85, "neighbours": 4, "spins": "half opposed", "J_meV": -0.6}, {"pair": "Os–Os", "distance_Å": 7.6, "neighbours": 2, "spins": "half opposed", "J_meV": -0.62}]}, "ground_state": {"method": "r²SCAN+rVV10", "program": "dft", "energy_above_hull_meV_per_atom": 0, "magnetic_order": "antiferromagnetic"}, "notes_on_the_results": {"notes": ["They are fitted to E = −Σ J e·e over pairs of unit vectors, so a positive J favours parallel spins. There are 5 couplings, out to 7.6 Å, which take in those of longer bonds. The fit misses the energies by 0.73 meV per spin, where those energies span 14 meV per spin. So large a misfit could hide weak couplings that matter, so the results are rough.", "All of one atom's couplings add up to: Os +7.65 meV. In such a sum each counts as positive where it favours this order. In the model, parallel spins lie 14 meV per spin above this order, with the structure held.", "Cooled in UppASD, the model ends in a spiral or canted state, 0.91 meV per spin below this order. That gain is 19.2% of the cooled state's energy. In that state the Os–Os pairs at 6.81 Å that are parallel in this order have a mean cosine of −0.14, and the Os–Os pairs at 6.81 Å that are opposed in this order have a mean cosine of −0.26. The gain is under twice what the fit misses its own energies by, so it doesn't show which state is really lower.", "In a classical Monte Carlo (UppASD) the cooled state orders at 14 K, against 36 K in mean field. Since that state isn't the collinear order that was calculated, neither of its temperatures is given as a value.", "The remaining notes are on the crystal's structure and ground state.", "The ground state's band edges weren't searched for again with spin–orbit coupling, so its gap with that may be too wide."]}, "run_times": {"this_property": ["r²SCAN+rVV10 single point, 12 runs (spin-polarised): from 26 s (16 atoms, 24 k-points) to 1.9 min (32 atoms, 12 k-points) on 16 vCPUs (Intel Xeon), summing to 11 min.", "UppASD, classical Heisenberg Monte Carlo temperature scan with the model's ground state (4 spins and 24 couplings per cell, supercells of some thousands of spins): 35 s on 16 vCPUs (AMD EPYC).", "Together these used 3.1 vCPU-hours."]}}